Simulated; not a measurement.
{"material": "I4/mmm NbPd₃(112) on Pnma GeS(100)", "family": "metals on semiconductors and insulators", "design": {"substrate": "GeS", "film": "NbPd3", "fit": 1}, "method": "One abrupt interface between two stoichiometric slabs in vacuum, at 0 K, with the film strained to the substrate. Indices are on the axes of each space group's standard setting. Each crystal was relaxed beforehand in r²SCAN+rVV10 in VASP. The learned potential PET-MAD ranked its faces and endings, and with D3 chose the arrangement, and but for magnetic metals and some other magnets set the film's thinning and inner displacements and each slab's far face, which DFT holds as they are. r²SCAN+rVV10 in our DFT code (PAW, 480 eV, dipole correction) relaxed up to 6 Å on each side of the interface, and the same atoms of each slab alone, for up to three pairs of endings. The values are those of the pair with the highest work of separation less the cost of its two cuts, which is the potential's less what the bare slabs gain in DFT. Band edges are those of the unstrained bulk crystals in HSE06, plus any spin–orbit shift from r²SCAN in VASP, lined up by the atoms' potentials in each slab's middle, and followed to the interface along any field there.", "check_against_measurements": {"summary": "The barriers were compared with published measurements on 249 pairs, whatever face was measured and with a pair's two barriers related by its measured gap, and were 0.45 eV off for electrons and 0.53 for holes (root mean square), with the largest misses on wide gaps. Their differences between two substrates under one metal beat predicting none, though for electrons only narrowly without the gaps of over 5 eV, but those between two metals on one substrate didn't: they were 0.44 eV off against 0.38, though 70% of those measured at 0.2 eV or more had the right sign. The works were compared with those of 62 pairs, mostly from liquid drops on ceramics or glass and then raised by 28% (the median by which the solid metals' calculated surface energies exceed their liquids' measured surface tensions), and were 0.76 J/m² too high on average, most of all on nitrides, SiC and diamond, and their differences were worse than predicting none (1.04 against 0.54 J/m²). The dipole is unchecked. Where two metals' barriers were calculated to differ by 0.65 eV or more, the measured difference was typically a third of that, so a ranking of metals is the calculation's, and may not hold in real contacts. The 25 electron barriers that were calculated at 0.6 eV or less, with 1.5 eV or more for holes, were 0.5 eV too low on average. About a fifth of the library was added after this comparison: most of its magnets, ordered alloys and semimetals, every crystal of over 24 atoms, and those with Pr, Nd or a noble gas. Eleven electron barriers with those metals, seven of them Cr's, were then 0.77 eV off, or 0.43 without Cr on BN, which was 2.2 eV too low. Three more were stopped unfinished.", "properties": {"electron barrier": {"bar": "missed, with an error in a change of substrate of 0.63 eV, against a bar of 0.40 and 1.31 for predicting no change", "least_change_taken_as_resolved": "0.65 eV"}, "hole barrier": {"bar": "missed, with an error in a change of substrate of 0.80 eV, against a bar of 0.40 and 1.71 for predicting no change", "least_change_taken_as_resolved": "0.8 eV"}}, "failed": {"a barrier's change between two metals on one substrate": "an error of 0.44 eV, against a bar of 0.40 and 0.38 for predicting no change", "work of separation": "an error in a change of 1.04 J/m², against a bar of 0.45 and 0.54 for predicting no change"}}, "known_limit": "Against measurements of liquid metals on crystals with a gap, this method's works of separation did worse than predicting no change. They are those of ideal, clean faces, and can be many times the measured ones, above all on diamond, SiC and nitrides.", "warnings": ["Nothing tests how far the two crystals would react in time, or whether this interface could be grown. Other faces, endings or oxygen contents can give very different values."], "substrate": {"formula": "GeS", "space_group": "Pnma", "lattice_lengths_A": [10.519, 3.602, 4.409], "face": "(100)", "cells_in_the_ending": 1, "outer_planes_before_relaxing": "GeS, GeS at 2.5 Å", "on_the_relaxed_bare_face": "each element's outermost atom lies at a depth of 0.0 Å for Ge and 0.3 Å for S", "hse06_gap_eV": 1.69, "r2scan_rvv10_gap_without_spin_orbit_coupling_eV": 1.3, "spin_orbit_coupling_included": true, "bare_ionisation_energy_eV": 5.16, "bare_electron_affinity_eV": 3.47}, "film": {"formula": "NbPd3", "space_group": "I4/mmm", "lattice_lengths_A": [3.896, 3.896, 7.995], "face": "(112)", "cells_in_the_ending": 1, "outer_planes_before_relaxing": "NbPd₃, NbPd₃ at 2.3 Å", "on_the_relaxed_bare_face": "each element's outermost atom lies at a depth of 0.0 Å for Pd and 0.2 Å for Nb", "note": "The lattice lengths are the unstrained crystal's, and the bare levels the strained film's.", "bare_work_function_eV": 4.95}, "fit": "3 cells of NbPd₃(112) on 5 of GeS(100), with [1-10] along [011], in 79.4 Å² and 172 atoms; the film is strained by +3.3% and −4.2% in the plane and +0.6% along its normal", "values": {"electron_barrier_eV": 0.62, "hole_barrier_eV": 1.07, "work_of_separation_J_per_m2": 1.54, "shortest_distance_across_A": 2.41, "interface_dipole_eV": 0.85}, "standard_errors": {}, "definitions": {"electron_barrier_eV": "The substrate's conduction edge less the Fermi level.", "hole_barrier_eV": "The Fermi level less the substrate's valence edge.", "work_of_separation_J_per_m2": "The energy to part the interface into two relaxed slabs, with the film still strained.", "shortest_distance_across_A": "The shortest distance between an atom of the substrate and one of the film.", "interface_dipole_eV": "How far joining raises the film's levels against the substrate's, from where a common vacuum level puts them."}, "search": ["the learned potential PET-MAD, with D3's dispersion, relaxed 32 placings, and has a work of separation of 1.64 J/m² for this one", "GeS ends, before relaxing and in one cell of its face, in GeS, GeS at 2.5 Å", "NbPd₃ ends, before relaxing and in one cell of its face, in NbPd₃, NbPd₃ at 2.3 Å"], "other_endings": [], "bonding": "shortest distance across 2.41 Å (Pd–Ge, the film's atom first); contacts within 1.17 times their covalent radii and 0.7 Å of both atoms' shortest: Pd–Ge 8.8 per nm² at 2.41–2.78 Å, Nb–S 3.8 per nm² at 2.50–2.59 Å, Nb–Ge 3.8 per nm² at 2.76–3.09 Å, Pd–S 1.3 per nm² at 2.81 Å", "structure": {"cell_A": [[3.602, 4.409, 0.0], [-10.806, 8.819, 0.0], [0.0, 0.0, 51.2]], "symbols": "Ge S S Ge Ge S S Ge Ge S S Ge Ge S S Ge Ge S S Ge Ge S S Ge Ge S S Ge Ge S S Ge Ge S S Ge Ge S S Ge Ge S S Ge Ge S S Ge Ge S S Ge Ge S S Ge Ge S S Ge Ge S S Ge Ge S S Ge Ge S S Ge Ge S S Ge Ge S S Ge Ge S S Ge Ge S S Ge Ge S S Ge Ge S S Ge Ge S S Ge Nb Pd Pd Pd Nb Pd Pd Pd Nb Pd Pd Pd Nb Pd Pd Pd Nb Pd Pd Pd Nb Pd Pd Pd Nb Pd Pd Pd Nb Pd Pd Pd Nb Pd Pd Pd Nb Pd Pd Pd Nb Pd Pd Pd Nb Pd Pd Pd Nb Pd Pd Pd Nb Pd Pd Pd Nb Pd Pd Pd Nb Pd Pd Pd Nb Pd Pd Pd Nb Pd Pd Pd", "substrate_atoms": 100, "positions_from_the_learned_potential_A": [[-8.11, 7.06, 6.8], [-9.9, 8.66, 7.11], [-4.5, 10.87, 9.14], [-6.3, 9.28, 9.44], [-8.1, 8.24, 12.16], [-6.3, 11.05, 12.46], [-4.5, 8.85, 14.53], [-6.3, 10.44, 14.82], [-8.1, 7.19, 17.42], [-9.91, 8.79, 17.72], [-4.5, 10.99, 19.79], [-6.3, 9.4, 20.08], [-8.1, 8.24, 22.68], [-6.3, 11.05, 22.97], [-4.5, 8.85, 25.04], [-6.3, 10.44, 25.34], [-8.06, 7.14, 28.29], [-9.89, 8.73, 28.34], [-4.58, 10.95, 30.86], [-6.57, 9.46, 30.89], [-0.9, 7.06, 6.8], [-2.7, 8.66, 7.11], [-0.9, 6.47, 9.14], [-2.7, 4.87, 9.44], [-4.5, 3.83, 12.16], [-2.7, 6.64, 12.46], [-0.9, 4.44, 14.53], [-2.7, 6.03, 14.82], [-0.9, 7.19, 17.42], [-2.7, 8.79, 17.72], [-0.9, 6.58, 19.79], [-2.7, 4.99, 20.08], [-4.5, 3.83, 22.68], [-2.7, 6.64, 22.97], [-0.9, 4.44, 25.04], [-2.7, 6.03, 25.34], [-0.86, 7.27, 27.9], [-2.66, 8.84, 28.11], [-0.87, 6.82, 30.32], [-2.43, 4.92, 30.72], [-4.5, 7.06, 6.8], [-6.3, 8.66, 7.11], [-4.5, 6.47, 9.14], [-2.7, 9.28, 9.44], [-4.5, 8.24, 12.16], [-6.3, 6.64, 12.46], [-4.5, 4.44, 14.53], [-6.3, 6.03, 14.82], [-4.5, 7.19, 17.42], [-6.3, 8.79, 17.72], [-4.5, 6.58, 19.79], [-2.7, 9.4, 20.08], [-4.5, 8.24, 22.68], [-6.3, 6.64, 22.97], [-4.5, 4.44, 25.04], [-6.3, 6.03, 25.34], [-4.42, 7.46, 27.47], [-6.29, 8.74, 28.5], [-4.53, 6.13, 30.87], [-2.82, 8.86, 30.9], [-8.11, 11.46, 6.8], [0.9, 4.25, 7.11], [-8.1, 10.87, 9.14], [-9.9, 9.28, 9.44], [2.7, 3.83, 12.16], [0.9, 2.24, 12.46], [-8.1, 8.85, 14.53], [0.9, 1.63, 14.82], [-8.1, 11.6, 17.42], [0.9, 4.38, 17.72], [-8.1, 10.99, 19.79], [-9.91, 9.4, 20.08], [2.7, 3.83, 22.68], [0.9, 2.24, 22.97], [-8.1, 8.85, 25.04], [0.9, 1.63, 25.34], [-8.13, 11.62, 27.95], [0.96, 4.47, 28.2], [-8.24, 11.09, 30.38], [-9.93, 9.41, 30.72], [-0.9, 2.65, 6.8], [-2.7, 4.25, 7.11], [-0.9, 2.06, 9.14], [0.9, 4.87, 9.44], [-0.9, 3.83, 12.16], [-2.7, 2.24, 12.46], [2.7, 4.44, 14.53], [0.9, 6.03, 14.82], [-0.9, 2.78, 17.42], [-2.7, 4.38, 17.72], [-0.9, 2.17, 19.79], [0.9, 4.99, 20.08], [-0.9, 3.83, 22.68], [-2.7, 2.24, 22.97], [2.7, 4.44, 25.04], [0.9, 6.03, 25.34], [-0.84, 2.99, 27.81], [-2.66, 4.5, 28.21], [-0.83, 2.25, 30.46], [0.88, 5.17, 30.75], [-1.19, 6.46, 44.19], [-3.01, 4.27, 44.4], [-0.32, 3.93, 44.38], [1.47, 6.12, 44.38], [-1.83, 3.3, 42.19], [-0.0, 5.49, 42.11], [-0.91, 8.08, 42.08], [-2.72, 5.86, 42.08], [-2.42, 7.46, 39.83], [-4.22, 5.26, 39.83], [-1.52, 4.9, 39.83], [0.28, 7.09, 39.83], [-3.05, 4.3, 37.6], [-1.24, 6.5, 37.6], [1.47, 6.14, 37.56], [-0.35, 3.92, 37.55], [-0.04, 5.55, 35.3], [-1.87, 3.32, 35.27], [-2.74, 5.91, 35.34], [-0.95, 8.09, 35.35], [-4.25, 5.32, 33.18], [-2.43, 7.53, 33.04], [0.25, 7.14, 33.0], [-1.61, 4.89, 33.06], [2.42, 3.52, 44.19], [0.59, 1.33, 44.4], [-7.53, 9.81, 44.38], [-5.74, 12.0, 44.38], [-9.03, 9.18, 42.19], [-7.2, 11.37, 42.11], [2.69, 5.14, 42.08], [0.88, 2.92, 42.08], [1.18, 4.52, 39.83], [-0.62, 2.32, 39.83], [-8.72, 10.77, 39.83], [-6.93, 12.97, 39.83], [0.56, 1.36, 37.57], [2.35, 3.56, 37.57], [-5.75, 12.03, 37.56], [-7.56, 9.8, 37.55], [-7.27, 11.4, 35.3], [-9.05, 9.22, 35.24], [0.84, 2.96, 35.28], [2.65, 5.16, 35.29], [-0.68, 2.38, 33.03], [1.12, 4.55, 33.07], [-10.54, 8.66, 33.01], [-8.74, 10.82, 32.97], [-4.79, 9.4, 44.19], [-6.61, 7.21, 44.4], [-3.93, 6.87, 44.38], [-2.13, 9.06, 44.38], [-5.43, 6.24, 42.19], [-3.6, 8.43, 42.11], [-4.51, 11.02, 42.08], [-6.32, 8.8, 42.08], [-6.02, 10.4, 39.83], [-7.82, 8.2, 39.83], [-5.12, 7.83, 39.83], [-3.33, 10.03, 39.83], [-6.65, 7.25, 37.6], [-4.86, 9.45, 37.56], [-2.15, 9.08, 37.56], [-3.95, 6.87, 37.57], [-3.66, 8.46, 35.27], [-5.45, 6.28, 35.28], [-6.35, 8.82, 35.28], [-8.14, 6.66, 35.34], [-7.91, 8.21, 32.9], [-6.05, 10.5, 33.15], [-3.36, 10.07, 33.09], [-5.17, 7.84, 32.95]], "relaxed_positions_A": [[-8.11, 7.06, 6.8], [-9.9, 8.66, 7.11], [-4.5, 10.87, 9.14], [-6.3, 9.28, 9.44], [-8.1, 8.24, 12.16], [-6.3, 11.05, 12.46], [-4.5, 8.85, 14.53], [-6.3, 10.44, 14.82], [-8.1, 7.19, 17.42], [-9.91, 8.79, 17.72], [-4.5, 10.99, 19.79], [-6.3, 9.4, 20.08], [-8.1, 8.24, 22.68], [-6.3, 11.05, 22.97], [-4.5, 8.85, 25.04], [-6.3, 10.44, 25.34], [-8.03, 7.26, 28.26], [-9.84, 8.85, 28.44], [-4.55, 11.05, 30.72], [-6.58, 9.68, 30.89], [-0.9, 7.06, 6.8], [-2.7, 8.66, 7.11], [-0.9, 6.47, 9.14], [-2.7, 4.87, 9.44], [-4.5, 3.83, 12.16], [-2.7, 6.64, 12.46], [-0.9, 4.44, 14.53], [-2.7, 6.03, 14.82], [-0.9, 7.19, 17.42], [-2.7, 8.79, 17.72], [-0.9, 6.58, 19.79], [-2.7, 4.99, 20.08], [-4.5, 3.83, 22.68], [-2.7, 6.64, 22.97], [-0.9, 4.44, 25.04], [-2.7, 6.03, 25.34], [-0.89, 7.31, 27.85], [-2.67, 8.9, 27.98], [-0.97, 6.85, 30.23], [-2.51, 5.12, 30.74], [-4.5, 7.06, 6.8], [-6.3, 8.66, 7.11], [-4.5, 6.47, 9.14], [-2.7, 9.28, 9.44], [-4.5, 8.24, 12.16], [-6.3, 6.64, 12.46], [-4.5, 4.44, 14.53], [-6.3, 6.03, 14.82], [-4.5, 7.19, 17.42], [-6.3, 8.79, 17.72], [-4.5, 6.58, 19.79], [-2.7, 9.4, 20.08], [-4.5, 8.24, 22.68], [-6.3, 6.64, 22.97], [-4.5, 4.44, 25.04], [-6.3, 6.03, 25.34], [-4.44, 7.56, 27.4], [-6.25, 8.8, 28.51], [-4.67, 6.11, 30.85], [-2.91, 8.86, 30.96], [-8.11, 11.46, 6.8], [0.9, 4.25, 7.11], [-8.1, 10.87, 9.14], [-9.9, 9.28, 9.44], [2.7, 3.83, 12.16], [0.9, 2.24, 12.46], [-8.1, 8.85, 14.53], [0.9, 1.63, 14.82], [-8.1, 11.6, 17.42], [0.9, 4.38, 17.72], [-8.1, 10.99, 19.79], [-9.91, 9.4, 20.08], [2.7, 3.83, 22.68], [0.9, 2.24, 22.97], [-8.1, 8.85, 25.04], [0.9, 1.63, 25.34], [-8.07, 11.73, 27.84], [0.93, 4.47, 28.06], [-8.18, 11.29, 30.21], [-9.74, 9.58, 30.8], [-0.9, 2.65, 6.8], [-2.7, 4.25, 7.11], [-0.9, 2.06, 9.14], [0.9, 4.87, 9.44], [-0.9, 3.83, 12.16], [-2.7, 2.24, 12.46], [2.7, 4.44, 14.53], [0.9, 6.03, 14.82], [-0.9, 2.78, 17.42], [-2.7, 4.38, 17.72], [-0.9, 2.17, 19.79], [0.9, 4.99, 20.08], [-0.9, 3.83, 22.68], [-2.7, 2.24, 22.97], [2.7, 4.44, 25.04], [0.9, 6.03, 25.34], [-0.81, 2.95, 27.93], [-2.65, 4.48, 28.4], [-0.77, 2.25, 30.56], [0.86, 5.21, 30.81], [-1.32, 6.53, 44.26], [-3.14, 4.34, 44.47], [-0.46, 4.0, 44.45], [1.33, 6.19, 44.45], [-1.96, 3.38, 42.26], [-0.14, 5.56, 42.17], [-1.04, 8.15, 42.15], [-2.85, 5.93, 42.15], [-2.56, 7.54, 39.89], [-4.36, 5.33, 39.9], [-1.65, 4.97, 39.9], [0.14, 7.16, 39.9], [-3.18, 4.36, 37.66], [-1.36, 6.57, 37.66], [1.33, 6.21, 37.62], [-0.47, 3.99, 37.63], [-0.15, 5.6, 35.33], [-1.96, 3.39, 35.34], [-2.84, 5.97, 35.39], [-1.07, 8.15, 35.4], [-4.35, 5.35, 33.21], [-2.57, 7.56, 33.12], [0.13, 7.15, 33.08], [-1.7, 4.93, 33.07], [2.28, 3.59, 44.26], [0.46, 1.4, 44.47], [-7.66, 9.88, 44.45], [-5.87, 12.07, 44.45], [-9.16, 9.26, 42.26], [-7.34, 11.44, 42.17], [2.56, 5.21, 42.15], [0.75, 2.99, 42.15], [1.05, 4.6, 39.89], [-0.75, 2.39, 39.9], [-8.85, 10.85, 39.9], [-7.06, 13.04, 39.9], [0.44, 1.41, 37.64], [2.23, 3.63, 37.65], [-5.87, 12.08, 37.63], [-7.68, 9.87, 37.62], [-7.36, 11.45, 35.36], [-9.18, 9.26, 35.38], [0.74, 3.02, 35.38], [2.54, 5.22, 35.37], [-0.77, 2.4, 33.14], [1.01, 4.57, 33.14], [-10.65, 8.67, 33.1], [-8.86, 10.82, 33.13], [-4.92, 9.47, 44.26], [-6.74, 7.28, 44.47], [-4.06, 6.94, 44.45], [-2.27, 9.13, 44.45], [-5.56, 6.32, 42.26], [-3.74, 8.5, 42.17], [-4.64, 11.09, 42.15], [-6.46, 8.87, 42.15], [-6.16, 10.48, 39.89], [-7.96, 8.27, 39.9], [-5.25, 7.91, 39.9], [-3.46, 10.1, 39.9], [-6.77, 7.31, 37.66], [-4.98, 9.51, 37.62], [-2.28, 9.15, 37.62], [-4.07, 6.94, 37.63], [-3.8, 8.54, 35.32], [-5.54, 6.33, 35.32], [-6.48, 8.85, 35.36], [-8.25, 6.71, 35.38], [-8.06, 8.24, 32.73], [-6.18, 10.5, 33.2], [-3.48, 10.11, 33.15], [-5.32, 7.89, 33.02]], "largest_force_eV_per_A": 0.055}, "run_times": ["structure search with the learned potential PET-MAD and D3 (172 atoms): 379 s on 16 vCPUs (AMD EPYC).", "r²SCAN+rVV10 potentials and edges of a bulk crystal in our DFT code (8 atoms): 6 s on 16 vCPUs (Intel Xeon).", "HSE06 band edges of a bulk crystal in our DFT code (8 atoms): 6 s on 16 vCPUs (AMD EPYC).", "r²SCAN+rVV10 relaxation of a slab in our DFT code, 3 runs (72 to 172 atoms): 88 to 1,853 s each on 16 vCPUs (AMD EPYC, Intel Xeon).", "r²SCAN+rVV10 single point of a slab in our DFT code, 3 runs (72 to 172 atoms): 72 to 325 s each on 16 vCPUs (AMD EPYC, Intel Xeon)."]}